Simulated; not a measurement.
{"formula": "Sc3Mg3CuGe2", "space_group": "P-62m", "property": "orbital make-up of the electronic states", "method": {"name": "r²SCAN, with Löwdin's projections of the states", "program": "our DFT code", "known_error": "In our tests on 61 crystals, our DFT code and VASP agreed within 0.05 eV on a centre and 1 point on a share nine times in ten, but another choice of orbitals often changes a share by 10 to 60% of itself, and typically moves a centre by 0.1 eV, or by 0.3 for an early metal's d and 0.7 for a metal's p."}, "notes": ["Our DFT code projects the states on free atoms' orbitals, made orthogonal by Löwdin's method, and our own script averages over energy, so counts and shares are approximate.", "A shell's centre is the mean energy of the middle 80% of its filled states, over all its element's atoms, and its marks are the means around their 10% and 90% points. Its count includes its share of the bonds, so a formally empty shell has one too.", "Energies are from the Fermi level, and states are counted down to −12 eV, or −17 for Sc 3d, Ge 4s and Ge 4p. A shell may have gaps between its marks, so its centre is a mean and needn't be a level. Weight in a distant band can pull a mark far out, and the centre too.", "Densities of states are of both spins, and are converged to about 5%, except beside narrow peaks and in dips. Those at the Fermi level are averaged over about 0.1 eV, so beside a steep edge they take in its tail.", "The rest of the states lies in shells that aren't named, such as most elements' outer s, or in no orbital, as between the atoms. Most metals' empty p shells aren't projected on, so their neighbours' counts and shares take in part of that weight.", "The d shell of Sc is wide enough to take in part of the neighbours' states, so its weight in the filled states and at the Fermi level can be too high."], "structure": {"cell": {"a": 6.979, "c": 4.041}, "sites": [["Sc", "3f", 0.4153, 0, 0], ["Mg", "3g", 0.7558, 0, 0.5], ["Cu", "1a", 0, 0, 0], ["Ge", "2d", "1/3", "2/3", 0.5]], "relaxed_in": "r²SCAN", "starting_structure": "a guess, made by putting other elements into another crystal's structure, and relaxing or resizing it with learned potentials"}, "values": {"filled_shells": {"Sc 3d": {"electrons_per_atom": 2.0, "centre_eV": -1.89, "lower_mark_eV": -5.1, "upper_mark_eV": -0.4}, "Cu 3d": {"electrons_per_atom": 9.8, "centre_eV": -3.59, "lower_mark_eV": -3.9, "upper_mark_eV": -3.2}, "Ge 4s": {"electrons_per_atom": 1.5, "centre_eV": -9.01, "lower_mark_eV": -9.8, "upper_mark_eV": -5.9}, "Ge 4p": {"electrons_per_atom": 3.8, "centre_eV": -2.76, "lower_mark_eV": -4.6, "upper_mark_eV": -1.3}}, "states_at_the_fermi_level_per_eV_per_atom": 0.29, "mean_states_per_eV_per_atom_in_ranges_from_the_fermi_level": {"−1.5 to 0 eV": 0.42, "−0.3 to 0 eV": 0.25, "0 to 0.3 eV": 0.53, "0 to 1.5 eV": 0.77}, "shares_at_the_fermi_level_percent": {"Sc 3d": 70, "Ge 4p": 6, "Cu 3d": 1, "the rest": 23}, "states_at_the_fermi_level_per_eV_per_atom_of_its_element": {"Sc 3d": 0.61, "Cu 3d": 0.034, "Ge 4s": 0.002, "Ge 4p": 0.08}}, "ground_state": {"method": "r²SCAN", "program": "our DFT code", "energy_above_hull_meV_per_atom": 0, "magnetic_order": "none"}, "notes_on_the_results": {"notes": ["Within 1.5 eV of the Fermi level the density of states, per eV and atom and averaged over about 0.1 eV, is highest (1.13) at the upper end of that range. Within 1.5 eV of the Fermi level it is lowest (0.20) at −0.40 eV."]}, "run_times": {"this_property": ["Our DFT code, r²SCAN single point with density of states (9 atoms, 324 k-points, 1,936-point k-mesh for the density of states): 19 s on 16 vCPUs (AMD EPYC)."]}}